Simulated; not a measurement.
{"reaction": "RhCp(CO) + CH3CH2I → Rh(C2H5)CpI(CO)", "what": "Oxidative addition in the gas: the metal inserts into the C–I bond of CH3CH2I.", "abbreviations": {"Cp": "cyclopentadienyl, C5H5"}, "about": "One reaction of two uncharged molecules in the gas. The first is a precursor for atomic layer or chemical vapour deposition, a fragment of one or the product of its earlier exchanges, and the other a co-reactant, etchant, by-product or radical that it may meet. Such reactions run where doses overlap, and are only analogues of those on a surface. The reaction was listed by rule, so the same pair may react faster in another way, and its molecules may never have been made. Each is taken as a monomer, though some, such as BH3 and many of Al's, dimerise. Formulas show which atoms are joined, and no multiple bonds.", "method": {"program": "PySCF 2.15.1, in Gaussian basis sets with density fitting. Elements beyond Kr have scalar-relativistic core potentials, and lighter ones no relativity.", "search": "The learned potential OrbMol-v2 searched each molecule's shapes, conformers and spins. It sought the path from random guesses with the bonds half made, and by drawing the free molecules together, and followed each saddle down on both sides. Isomers of one complex are taken to interconvert freely.", "structures": "The lowest few forms of each molecule and the lowest path's saddles were relaxed in ωB97X-D3(BJ), in def2-TZVP with def2-SVP on C and H. So were that path's intermediates, and the reactants' complex and the deepest one where the potential binds them by over 34 kJ/mol, in one whole spin. That functional also gave the harmonic vibrations (by finite differences), the dipoles, the Mayer bond orders and the Hirshfeld charges, whose free atoms are spherical, spin-restricted Hartree–Fock ones.", "energies": "Single points on those structures in def2-TZVPD, with no counterpoise correction. ωB97M-V is the main method, and each molecule has the spin that is lowest in it. Open shells are unrestricted, and so is a singlet saddle, pair's complex or molecule with a partly filled d shell, where ωB97X-D3(BJ) finds that lower. Those states were tested for stability only in that functional, from which the others start. The d⁰ molecules of Cr, Ru and Os were tested too, unless a doubt says otherwise, but are taken as open shells only where all four functionals prefer that by 8 kJ/mol or more, since exact exchange favours it. Other singlet molecules are restricted and untested. r²SCAN has no exact exchange, and usually puts barriers too low. Spin–orbit coupling is left out, but for the levels of free O, OH and halogen atoms, which are from separate first-order PBE0 runs in our DFT code.", "thermal_terms": "Ideal gases at 1 bar, of rigid rotors with unscaled harmonic vibrations, each in one conformer. The entropy of modes under about 100 cm⁻¹ is damped by Grimme's formula. All the methods share these terms.", "rates": "Transition-state theory from the free reactants over each saddle, with Eckart's tunnelling. That is in series with their meeting, as hard spheres 5 Å across, and with the products' parting, by detailed balance with such a meeting (or for a single product, with its falling apart at kT/h). They're forward rates, in the limit of high pressure, with any complex in a steady state. An error of 10 kJ/mol changes one eightfold at 300 °C. The shared entropies' error can be tenfold too, and isn't in the spread."}, "known_errors": ["Against measurements on small molecules, ωB97M-V missed three of our five marks. Its reaction enthalpies are off by 7 kJ/mol on average (8%) in 27 cases with no transition metal, which passed, and by 20 (24%) in 14 with one, which missed. Its 16 rates of abstraction are off threefold on average, which passed. Its 12 other rates are off twentyfold, and their changes between like cases by 106%, which missed. The worst are its only two of transition metals: Ti(NMe2)4 with NH3 is ten million times too slow, for no known reason, and Fe(CO)4 with H2, which changes spin, 20,000 times too fast. Its 20 activation energies are off by 7 kJ/mol (42%), which missed. In that order CCSD(T), which lacks that Ti case, is off by 6%, 16%, elevenfold, eightfold and 21%. Four more cases have no calculated rate. Nearly all the rates are of silanes and germanes, and none is of Mo, W, Ru, Rh or Ir, nor of an exchange between centres, a silylation, an addition to an oxo or a transfer of O.", "In 47 random cases with a rate, most of them small, a separate search from other random starts gave one over ten times higher in 1 (2%), by 300,000 times, and over ten times lower in 2.", "DFT refines only the potential's lowest saddle for a stage, unless that fails. "], "molecules": {"RhCp(CO)": {"spin": "singlet", "other_spins_over_it_kJ_mol": {"triplet": {"ωB97M-V": 2.1, "PW6B95-D3(BJ)": 2.7, "PBE0-D3(BJ)": -0.2, "r²SCAN-D4": -1.4}}, "charges_e": ["Rh +0.22"], "dipole_D": 2.07, "symmetry_number": 1}, "CH3CH2I": {"spin": "singlet", "reacting_bonds": ["C–I 2.13 Å, order 1.03"], "charges_e": ["C -0.08"], "dipole_D": 1.91, "symmetry_number": 1}, "Rh(C2H5)CpI(CO)": {"spin": "singlet", "reacting_bonds": ["Rh–C 2.09 Å, order 0.91", "Rh–I 2.61 Å, order 0.93"], "charges_e": ["Rh +0.34"], "dipole_D": 5.28, "symmetry_number": 1}}, "the_parted_bond_in_the_product": "C–I 3.28 Å, order 0.00", "reaction_enthalpy_at_298_K_kJ_mol": {"ωB97M-V": -188.8, "PW6B95-D3(BJ)": -186.6, "PBE0-D3(BJ)": -194.7, "r²SCAN-D4": -210.7, "range": "24.1 kJ/mol, 12% of their mean size", "signs": "agree"}, "of_which_zero_point_kJ_mol": 8.9, "reaction_entropy_at_298_K_J_mol_K": -186.6, "ωB97M-V_reaction_free_energy_at_1_bar_kJ_mol": {"100 °C": -118.6, "200 °C": -99.3, "300 °C": -80.0, "400 °C": -60.9}, "paths": [{"whole_spin": "singlet", "tries": 176, "path": "The lowest found. A lower one may exist.", "stages": [{"saddle_between": "the reactants' complex and the product, by descents in DFT", "imaginary_mode_cm-1": "398i", "enthalpy_over_the_free_reactants_at_298_K_kJ_mol": {"ωB97M-V": -14.8, "PW6B95-D3(BJ)": -27.2, "PBE0-D3(BJ)": -31.6, "r²SCAN-D4": -47.6, "range": "32.8 kJ/mol, 108% of their mean size", "signs": "agree"}, "of_which_zero_point_kJ_mol": 1.9, "entropy_at_298_K_J_mol_K": -180.6, "parting": ["C–I 2.40 Å, order 0.69"], "forming": ["Rh–C 2.60 Å, order 0.28", "Rh–I 2.63 Å, order 0.63"], "charge_on_the_first_reactants_atoms_e": -0.04, "structure_Å": "Rh 0.00 0.00 0.00; C 1.02 -2.04 0.29; H 1.28 -2.69 -0.55; C 1.83 -1.05 0.89; H 2.86 -0.81 0.61; C 1.12 -0.49 2.02; H 1.51 0.29 2.68; C -0.15 -1.06 2.06; H -0.94 -0.83 2.78; C -0.26 -1.96 0.93; H -1.13 -2.59 0.71; C -1.62 0.31 -0.81; O -2.62 0.52 -1.32; C 0.57 1.43 -3.29; H 0.76 2.50 -3.44; H -0.52 1.28 -3.22; H 0.92 0.88 -4.18; C 1.29 0.87 -2.08; H 2.35 1.11 -2.04; H 1.15 -0.21 -1.98; I 0.80 2.48 -0.36"}], "lowest_complexes_found": [{"what": "the reactants' complex", "enthalpy_over_the_free_reactants_at_298_K_kJ_mol": {"ωB97M-V": -117.4, "PW6B95-D3(BJ)": -119.5, "PBE0-D3(BJ)": -127.4, "r²SCAN-D4": -131.5, "range": "14.1 kJ/mol, 11% of their mean size", "signs": "agree"}, "entropy_at_298_K_J_mol_K": -172.2, "parting": ["C–I 2.14 Å, order 0.98"], "forming": ["Rh–C 3.68 Å, order 0.02", "Rh–I 2.57 Å, order 0.65"], "charge_on_the_first_reactants_atoms_e": -0.18}]}], "rates": {"°C": [100, 200, 300, 400], "log10_rate_constant_cm3_per_molecule_and_s": {"ωB97M-V": [-13.9, -14.2, -14.4, -14.5], "PW6B95-D3(BJ)": [-12.1, -12.9, -13.3, -13.6], "PBE0-D3(BJ)": [-11.5, -12.4, -12.9, -13.2], "r²SCAN-D4": [-9.8, -10.6, -11.4, -12.0], "range": [4.1, 3.6, 3.0, 2.5]}, "ωB97M-V_log10_chance_per_collision": [-4.3, -4.7, -4.9, -5.0], "ωB97M-V_limited_at_300_°C_by": "a saddle", "ωB97M-V_tunnelling_factor_at_the_highest_saddle": [1.0, 1.0, 1.0, 1.0]}, "doubts": ["A single product has to lose its energy in collisions, so at a reactor's low pressure the rate can be far lower, or the product may fall apart in another way.", "Only side-on paths were sought, and none by attack on the carbon's back or by radicals.", "Some of these results are doubtful; see the notes after them."], "notes_on_the_results": {"doubts": ["Its highest saddle lies below the free reactants in electronic energy, where transition-state theory overstates the rate. No barrier was sought on the way into the complex before it."]}, "run_times": ["search over shapes, conformers and spins, with the learned potential OrbMol-v2, 3 runs (8 to 21 atoms): 19 to 154 s each on 4 vCPUs (AMD EPYC, Intel Xeon).", "ωB97X-D3(BJ) relaxations and vibrations, and single points in four functionals, in PySCF, 2 runs (13 to 21 atoms): 1,894 to 4,898 s each on 8 vCPUs (AMD EPYC).", "ωB97X-D3(BJ) relaxations and vibrations, and single points in four functionals, in PySCF (8 atoms): 100 s on 4 vCPUs (AMD EPYC).", "search for a reaction's path, with the learned potential OrbMol-v2, 2 runs (21 atoms): 497 to 943 s each on 16 vCPUs (AMD EPYC, Intel Xeon).", "ωB97X-D3(BJ) saddle search and vibrations, and single points in four functionals, in PySCF (21 atoms): 6,091 s on 8 vCPUs (AMD EPYC).", "ωB97X-D3(BJ) relaxation of a complex, its vibrations, and single points in four functionals, in PySCF (21 atoms): 3,699 s on 8 vCPUs (AMD EPYC)."]}